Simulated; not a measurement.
{"material": "P-4m2 AlGaAs₂(100) [zincblende (110)] on I4/mmm Bi₂O₂Se(103)", "family": "junctions of semiconductors and insulators", "design": {"substrate": "Bi2O2Se", "film": "AlGaAs2", "fit": 1}, "method": "One abrupt interface between two stoichiometric slabs in vacuum, at 0 K, with the film strained to the substrate. Indices are on the axes of each space group's standard setting. Each crystal was relaxed beforehand in r²SCAN+rVV10 in VASP. The learned potential PET-MAD ranked its faces and endings, and with D3 chose the arrangement, and but for magnetic metals and some other magnets set the film's thinning and inner displacements and each slab's far face, which DFT holds as they are. r²SCAN+rVV10 in our DFT code (PAW, 480 eV, dipole correction) relaxed up to 6 Å on each side of the interface, and the same atoms of each slab alone, for up to three pairs of endings. The values are those of the pair with the highest work of separation less the cost of its two cuts, which is the potential's less what the bare slabs gain in DFT. Band edges are those of the unstrained bulk crystals in HSE06, plus any spin–orbit shift, lined up by the atoms' potentials in each slab's middle, and followed to the interface along any field there. The spin–orbit shifts of Bi₂O₂Se are HSE06's own, on that build. They're how far the whole zone's edges move, against the mean potential, when the coupling is turned on. The spin–orbit shifts of AlGaAs₂ are from r²SCAN in VASP.", "check_against_measurements": {"summary": "The valence offsets were compared with published measurements on 103 pairs, whatever face was measured, and the conduction offsets on 40, many of them derived from measured gaps. They were 0.91 and 0.93 eV off (root mean square). Half of the valence offsets were within 0.38 eV, but 19 missed by over 1 eV, and the worst by 3.9 eV. Sorted afterwards, those with a face that is said to be made neutral by a partly filled plane, or with a warning of a field, did no better than predicting no change, and those with a gap of over 6 eV were about 1.2 eV off. The work and the dipole are unchecked. About a fifth of the library was added after this comparison: most of its magnets, ordered alloys and semimetals, every crystal of over 24 atoms, and those with Pr, Nd or a noble gas.", "properties": {"valence offset": {"bar": "missed, with a mean error in a change of 0.92 eV, against a bar of 0.35 and 1.76 for predicting no change", "least_change_taken_as_resolved": "0.95 eV"}, "conduction offset": {"bar": "missed, with a mean error in a change of 0.70 eV, against a bar of 0.35 and 1.42 for predicting no change", "least_change_taken_as_resolved": "0.95 eV"}}}, "known_limit": "Our DFT code often warns that a k-mesh, which is shifted off Γ, lacks the crystal's symmetry. For 107 bulk crystals with that warning, the HSE06 gaps were within 0.1 eV of VASP's. Its effect on the slabs is untested.", "warnings": ["Under this face, AlGaAs₂'s ordered cell has planes with unlike shares of Ga and Al, where a random alloy's are alike. So its bare levels and the values belong to this ordering and ending, and needn't be the alloy's.", "AlGaAs₂ is a small ordered cell, which stands for a crystal whose mixed atoms are usually disordered. Its gap and band edges may differ from a random one's by a few tenths of an eV.", "Nothing tests how far the two crystals would react in time, or whether this interface could be grown. Other faces, endings or oxygen contents can give very different values."], "caution": "Some of these results are doubtful; see the notes after them.", "substrate": {"formula": "Bi2O2Se", "space_group": "I4/mmm", "lattice_lengths_A": [3.884, 3.884, 12.224], "face": "(103)", "cells_in_the_ending": 1, "outer_planes_before_relaxing": "O, BiSe at 0.6 Å, Bi at 0.9 Å, O at 1.4 Å", "on_the_relaxed_bare_face": "each element's outermost atom lies at a depth of 0.0 Å for O, 0.6 Å for Bi and 0.8 Å for Se", "hse06_gap_eV": 0.86, "r2scan_rvv10_gap_without_spin_orbit_coupling_eV": 0.85, "spin_orbit_coupling_included": true, "bare_ionisation_energy_eV": 5.48, "bare_electron_affinity_eV": 4.62}, "film": {"formula": "AlGaAs2", "space_group": "P-4m2", "lattice_lengths_A": [3.996, 3.996, 5.672], "face": "(100)", "cells_in_the_ending": 1, "outer_planes_before_relaxing": "AlAs, GaAs at 2.0 Å", "on_the_relaxed_bare_face": "each element's outermost atom lies at a depth of 0.0 Å for As, 0.7 Å for Al and 2.2 Å for Ga", "note": "The lattice lengths are the unstrained crystal's, and the bare levels the strained film's.", "hse06_gap_eV": 1.75, "r2scan_rvv10_gap_without_spin_orbit_coupling_eV": 1.46, "spin_orbit_coupling_included": true, "bare_ionisation_energy_eV": 5.34, "bare_electron_affinity_eV": 3.59}, "fit": "3 cells of AlGaAs₂(100) on 2 of Bi₂O₂Se(103), with [010] along [010], in 65.6 Å² and 152 atoms; the film is strained by −0.8% and −2.8% in the plane and +0.9% along its normal", "values": {"valence_offset_eV": 0.72, "conduction_offset_eV": 1.61, "work_of_separation_J_per_m2": 1.23, "shortest_distance_across_A": 1.73, "interface_dipole_eV": 0.58, "alignment": "staggered (type II), with the lower conduction edge in Bi₂O₂Se and the higher valence edge in AlGaAs₂"}, "standard_errors": {}, "definitions": {"valence_offset_eV": "The film's valence edge less the substrate's.", "conduction_offset_eV": "The film's conduction edge less the substrate's.", "work_of_separation_J_per_m2": "The energy to part the interface into two relaxed slabs, with the film still strained.", "shortest_distance_across_A": "The shortest distance between an atom of the substrate and one of the film.", "interface_dipole_eV": "How far joining raises the film's levels against the substrate's, from where a common vacuum level puts them."}, "search": ["the learned potential PET-MAD, with D3's dispersion, relaxed 32 placings of 2 pairs of endings, and has a work of separation of 1.24 J/m² for this one", "Bi₂O₂Se ends, before relaxing and in one cell of its face, in O, BiSe at 0.6 Å, Bi at 0.9 Å, O at 1.4 Å", "AlGaAs₂ ends, before relaxing and in one cell of its face, in AlAs, GaAs at 2.0 Å", "AlGaAs₂'s indices are on its ordered cell's axes, and its (100) is the (110) face of its parent zincblende"], "other_endings": ["in the same DFT with AlGaAs₂ ending in GaAs, AlAs at 2.0 Å, which ranks 0.60 J/m² behind: valence offset +0.58 eV, conduction offset +1.48 eV, dipole +0.57 eV and work of separation 0.63 J/m², with a bare ionisation energy of 5.46 eV for AlGaAs₂ and Ga–O nearest across (its joined cell's furthest atom, of Ga, moved 0.75 Å)"], "bonding": "shortest distance across 1.73 Å (Al–O, the film's atom first); contacts within 1.17 times their covalent radii and 0.7 Å of both atoms' shortest: Al–O 3.0 per nm² at 1.73–1.83 Å, Al–Se 1.5 per nm² at 2.49 Å, As–Bi 3.0 per nm² at 2.92–2.95 Å", "structure": {"cell_A": [[3.884, 0.0, 0.0], [0.0, 16.889, 0.0], [0.0, 0.0, 60.48]], "symbols": "O Bi Se Bi O O Bi Se Bi O O Bi Se Bi O O Bi Se Bi O O Bi Se Bi O O Bi Se Bi O O Bi Se Bi O O Bi Se Bi O O Bi Se Bi O O Bi Se Bi O O Bi Se Bi O O Bi Se Bi O O Bi Se Bi O O Bi Se Bi O O Bi Se Bi O O Bi Se Bi O Ga As Al As Ga As Al As Ga As Al As Ga As Al As Ga As Al As Ga As Al As Ga As Al As Ga As Al As Ga As Al As Ga As Al As Ga As Al As Ga As Al As Ga As Al As Ga As Al As Ga As Al As Ga As Al As Ga As Al As Ga As Al As", "substrate_atoms": 80, "positions_from_the_learned_potential_A": [[1.91, 6.69, 7.48], [1.92, 4.45, 8.01], [3.87, 1.99, 8.28], [3.8, 7.52, 8.32], [3.86, 5.38, 8.82], [1.93, 4.14, 10.21], [1.94, 1.85, 10.61], [1.97, 7.63, 10.84], [3.87, 4.98, 11.16], [3.88, 2.8, 11.63], [1.94, 1.41, 12.99], [3.88, 7.6, 13.53], [1.94, 4.96, 13.7], [3.88, 2.32, 13.86], [3.88, 0.07, 14.4], [3.88, 7.17, 15.8], [3.88, 4.92, 16.34], [1.94, 2.28, 16.51], [1.94, 8.08, 16.67], [1.94, 5.83, 17.21], [3.88, 4.49, 18.62], [3.88, 2.24, 19.15], [3.88, 8.04, 19.32], [1.94, 5.4, 19.49], [1.94, 3.15, 20.02], [3.88, 1.81, 21.43], [1.94, 8.0, 21.96], [3.88, 5.36, 22.13], [1.94, 2.72, 22.3], [1.94, 0.47, 22.83], [1.94, 7.63, 24.29], [1.91, 5.4, 24.94], [0.04, 2.9, 25.18], [1.94, 16.8, 25.04], [3.87, 6.34, 25.86], [1.9, 4.89, 27.24], [1.65, 2.52, 27.6], [3.85, 0.21, 27.36], [3.85, 5.7, 28.13], [0.03, 3.57, 28.91], [3.86, 15.13, 7.48], [3.86, 12.89, 8.01], [1.93, 10.44, 8.28], [1.86, 15.97, 8.32], [1.92, 13.82, 8.82], [3.88, 12.58, 10.21], [3.88, 10.29, 10.61], [0.03, 16.08, 10.84], [1.93, 13.43, 11.16], [1.93, 11.24, 11.63], [3.88, 9.85, 12.99], [1.94, 16.04, 13.53], [3.88, 13.4, 13.7], [1.94, 10.76, 13.86], [1.94, 8.51, 14.4], [1.94, 15.61, 15.8], [1.94, 13.36, 16.34], [3.88, 10.72, 16.51], [3.88, 16.53, 16.67], [3.88, 14.27, 17.21], [1.94, 12.93, 18.62], [1.94, 10.68, 19.15], [1.94, 16.49, 19.32], [3.88, 13.85, 19.49], [3.88, 11.59, 20.02], [1.94, 10.25, 21.43], [3.88, 16.44, 21.96], [1.94, 13.81, 22.13], [3.88, 11.17, 22.3], [3.88, 8.91, 22.83], [0.01, 15.92, 24.2], [0.03, 13.67, 25.0], [1.96, 11.0, 24.93], [3.88, 8.6, 25.06], [1.95, 14.67, 25.7], [0.14, 13.14, 27.21], [2.19, 11.57, 27.89], [0.15, 9.49, 28.37], [1.34, 14.9, 28.22], [3.55, 14.92, 29.52], [1.86, 16.43, 52.27], [3.8, 3.98, 53.0], [3.81, 2.79, 50.84], [1.86, 1.35, 50.7], [1.86, 16.83, 48.69], [3.8, 4.12, 48.74], [3.8, 2.78, 46.7], [1.86, 1.35, 46.7], [1.86, 16.85, 44.68], [3.8, 4.15, 44.68], [3.8, 2.78, 42.67], [1.86, 1.35, 42.67], [1.86, 16.85, 40.65], [3.8, 4.15, 40.65], [3.8, 2.78, 38.63], [1.86, 1.35, 38.63], [1.86, 16.85, 36.62], [3.8, 4.15, 36.62], [3.8, 2.81, 34.56], [1.86, 1.37, 34.6], [1.87, 0.01, 32.54], [3.82, 4.17, 32.52], [3.84, 2.72, 30.54], [1.89, 1.29, 30.45], [1.86, 5.17, 52.27], [3.8, 9.61, 53.0], [3.81, 8.42, 50.84], [1.86, 6.98, 50.7], [1.86, 5.57, 48.69], [3.8, 9.75, 48.74], [3.8, 8.41, 46.7], [1.86, 6.98, 46.7], [1.86, 5.59, 44.68], [3.8, 9.77, 44.68], [3.8, 8.41, 42.67], [1.86, 6.98, 42.67], [1.86, 5.59, 40.65], [3.8, 9.77, 40.65], [3.8, 8.41, 38.63], [1.86, 6.98, 38.63], [1.86, 5.59, 36.62], [3.8, 9.77, 36.62], [3.79, 8.37, 34.62], [1.85, 6.95, 34.6], [1.88, 5.61, 32.54], [3.78, 9.7, 32.59], [3.84, 8.36, 30.56], [1.9, 6.89, 30.43], [1.86, 10.8, 52.27], [3.8, 15.24, 53.0], [3.81, 14.05, 50.84], [1.86, 12.61, 50.7], [1.86, 11.2, 48.69], [3.8, 15.38, 48.74], [3.8, 14.04, 46.7], [1.86, 12.61, 46.7], [1.86, 11.22, 44.68], [3.8, 15.4, 44.68], [3.8, 14.04, 42.67], [1.86, 12.61, 42.67], [1.86, 11.22, 40.65], [3.8, 15.4, 40.65], [3.8, 14.04, 38.63], [1.86, 12.61, 38.63], [1.86, 11.22, 36.62], [3.8, 15.4, 36.62], [3.8, 14.02, 34.64], [1.86, 12.58, 34.6], [1.83, 11.12, 32.63], [3.81, 15.45, 32.72], [3.66, 13.9, 30.9], [1.75, 12.48, 30.64]], "relaxed_positions_A": [[1.91, 6.69, 7.48], [1.92, 4.45, 8.01], [3.87, 1.99, 8.28], [3.8, 7.52, 8.32], [3.86, 5.38, 8.82], [1.93, 4.14, 10.21], [1.94, 1.85, 10.61], [1.97, 7.63, 10.84], [3.87, 4.98, 11.16], [3.88, 2.8, 11.63], [1.94, 1.41, 12.99], [3.88, 7.6, 13.53], [1.94, 4.96, 13.7], [3.88, 2.32, 13.86], [3.88, 0.07, 14.4], [3.88, 7.17, 15.8], [3.88, 4.92, 16.34], [1.94, 2.28, 16.51], [1.94, 8.08, 16.67], [1.94, 5.83, 17.21], [3.88, 4.49, 18.62], [3.88, 2.24, 19.15], [3.88, 8.04, 19.32], [1.94, 5.4, 19.49], [1.94, 3.15, 20.02], [3.88, 1.81, 21.43], [1.94, 8.0, 21.96], [3.88, 5.36, 22.13], [1.94, 2.72, 22.3], [1.94, 0.47, 22.83], [1.94, 7.63, 24.27], [1.9, 5.31, 24.99], [0.05, 2.9, 25.12], [1.95, 16.85, 25.03], [3.88, 6.33, 25.87], [1.92, 4.87, 27.27], [1.71, 2.45, 27.79], [3.86, 0.24, 27.38], [3.86, 5.69, 28.13], [0.03, 3.57, 28.96], [3.86, 15.13, 7.48], [3.86, 12.89, 8.01], [1.93, 10.44, 8.28], [1.86, 15.97, 8.32], [1.92, 13.82, 8.82], [3.88, 12.58, 10.21], [3.88, 10.29, 10.61], [0.03, 16.08, 10.84], [1.93, 13.43, 11.16], [1.93, 11.24, 11.63], [3.88, 9.85, 12.99], [1.94, 16.04, 13.53], [3.88, 13.4, 13.7], [1.94, 10.76, 13.86], [1.94, 8.51, 14.4], [1.94, 15.61, 15.8], [1.94, 13.36, 16.34], [3.88, 10.72, 16.51], [3.88, 16.53, 16.67], [3.88, 14.27, 17.21], [1.94, 12.93, 18.62], [1.94, 10.68, 19.15], [1.94, 16.49, 19.32], [3.88, 13.85, 19.49], [3.88, 11.59, 20.02], [1.94, 10.25, 21.43], [3.88, 16.44, 21.96], [1.94, 13.81, 22.13], [3.88, 11.17, 22.3], [3.88, 8.91, 22.83], [0.02, 15.95, 24.2], [0.06, 13.7, 25.06], [1.94, 11.04, 24.91], [3.88, 8.56, 25.05], [1.97, 14.71, 25.75], [0.22, 13.14, 27.27], [1.91, 11.52, 27.89], [0.05, 9.45, 28.35], [1.39, 14.93, 28.27], [3.57, 14.96, 29.53], [1.85, 16.45, 52.33], [3.79, 4.01, 53.05], [3.8, 2.82, 50.89], [1.86, 1.38, 50.75], [1.85, 16.86, 48.74], [3.8, 4.15, 48.79], [3.79, 2.81, 46.75], [1.85, 1.38, 46.75], [1.85, 16.88, 44.74], [3.79, 4.17, 44.74], [3.79, 2.81, 42.72], [1.85, 1.38, 42.72], [1.85, 16.88, 40.7], [3.79, 4.17, 40.7], [3.79, 2.81, 38.69], [1.85, 1.38, 38.69], [1.85, 16.88, 36.67], [3.79, 4.17, 36.67], [3.8, 2.84, 34.61], [1.85, 1.39, 34.62], [1.85, -0.0, 32.59], [3.82, 4.24, 32.6], [3.84, 2.81, 30.63], [1.9, 1.38, 30.53], [1.85, 5.19, 52.33], [3.79, 9.64, 53.05], [3.8, 8.45, 50.89], [1.86, 7.01, 50.75], [1.85, 5.6, 48.74], [3.8, 9.77, 48.79], [3.79, 8.44, 46.75], [1.85, 7.01, 46.75], [1.85, 5.62, 44.74], [3.79, 9.8, 44.74], [3.79, 8.44, 42.72], [1.85, 7.01, 42.72], [1.85, 5.62, 40.7], [3.79, 9.8, 40.7], [3.79, 8.44, 38.69], [1.85, 7.01, 38.69], [1.85, 5.62, 36.67], [3.79, 9.8, 36.67], [3.79, 8.4, 34.67], [1.85, 6.98, 34.65], [1.88, 5.67, 32.59], [3.77, 9.72, 32.62], [3.86, 8.37, 30.59], [1.91, 6.9, 30.45], [1.85, 10.82, 52.33], [3.79, 15.27, 53.05], [3.8, 14.08, 50.89], [1.86, 12.64, 50.75], [1.85, 11.23, 48.74], [3.8, 15.4, 48.79], [3.79, 14.07, 46.75], [1.85, 12.64, 46.75], [1.85, 11.25, 44.74], [3.79, 15.43, 44.74], [3.79, 14.07, 42.72], [1.85, 12.64, 42.72], [1.85, 11.25, 40.7], [3.79, 15.43, 40.7], [3.79, 14.07, 38.69], [1.85, 12.64, 38.69], [1.85, 11.25, 36.67], [3.79, 15.43, 36.67], [3.79, 14.04, 34.69], [1.85, 12.6, 34.64], [1.82, 11.14, 32.67], [3.78, 15.45, 32.74], [3.63, 13.9, 30.9], [1.71, 12.48, 30.64]], "largest_force_eV_per_A": 0.072}, "notes_on_the_results": {"warnings": ["The joined cell has rearranged, moving an atom of O in Bi₂O₂Se by 3.9 Å, and another search could end elsewhere.", "The comparison with measurements had no search of the whole zone, and took every spin–orbit shift from r²SCAN, so it doesn't test how the edges of Bi₂O₂Se are found here."]}, "run_times": ["structure search with the learned potential PET-MAD and D3 (152 atoms): 431 s on 16 vCPUs (AMD EPYC).", "r²SCAN+rVV10 potentials and edges of a bulk crystal in our DFT code, 2 runs (4 to 5 atoms): 5 to 7 s each on 16 vCPUs (AMD EPYC, Intel Xeon).", "HSE06 band edges of a bulk crystal in our DFT code, 2 runs (4 to 5 atoms): 6 to 9 s each on 16 vCPUs (AMD EPYC).", "r²SCAN+rVV10 relaxation of a slab in our DFT code, 5 runs (72 to 152 atoms): 105 to 721 s each on 16 vCPUs (AMD EPYC, Intel Xeon).", "r²SCAN+rVV10 single point of a slab in our DFT code, 5 runs (72 to 152 atoms): 50 to 325 s each on 16 vCPUs (AMD EPYC, Intel Xeon).", "HSE06 band edges of Bi₂O₂Se, at listed points and over the zone, in our DFT code (5 atoms): 14 s on 16 vCPUs (AMD EPYC).", "HSE06 band edges of Bi₂O₂Se over the zone, without and with spin–orbit coupling, each started from r²SCAN, in our DFT code (5 atoms): 34 s on 16 vCPUs (Intel Xeon).", "HSE06 band edges of AlGaAs₂, at listed points and over the zone, in our DFT code (4 atoms): 11 s on 16 vCPUs (AMD EPYC)."]}